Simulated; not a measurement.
{"series": "Thermal ALD from Rh(EtCp)(cod) and O3", "what_changes": "the film or its face", "about": "These values are gathered from the members' own records, and the series may have further members that aren't given here. A pair of members is compared in the methods that have both. The methods disagree on it if two put it in opposite orders, each by more than any stated margin, and it's otherwise too close to tell if one is within that margin. Signs are counted likewise. A percentage is null where the mean size is within the margin. Agreement between methods doesn't show that they're right.", "quantities": [{"quantity": "the lowest temperature at which the film grows, limited or not, in K", "methods_and_checks": ["Our own mean-field simulations of thermal ALD on one face of the film, every 25 °C from 50 to 650 °C, with rate constants from plane-wave DFT: rev-vdW-DF2's structures and vibrations, and each functional's single points. Doses are 10 Pa of the precursor for 2 s and 100 Pa of each co-reactant for 10 s. optB88-vdW is close kin to rev-vdW-DF2, and RPBE has no dispersion, which can give a molecule a false barrier to landing. The model has only the film's own surface and buries free carbon only where a quantity says so, so it can miss the decomposition that ends a real window. It assumes that by-products never return, so that an uphill cycle can run, that a dose of Si or B limits itself, and that just one layer of a compound film can react in a cycle, and mixes freely. It also assumes that H and a co-reactant's own species don't crowd the precursor's, though in DFT's layers they do. Many windows rest on that, so a note gives rev-vdW-DF2's value with shared crowding where it differs. Each cycle has its own list of steps, whose choice can change a carbon-bearing precursor's growth hundreds of times, and decide whether there is any. A full layer can jam, since a step's products need their whole size in it, which can give a false lack of growth. Growth can be very sensitive to those sizes: making one residue 7% smaller cut one cycle's a hundredfold, and giving fragments that differ only in H their own sizes, in place of one, moved some onsets by over 200 K, in several functionals alike. Growth counts as the film's where it's near its composition, the precursor doesn't go on depositing with its residues, and no one foreign solid stays favoured, with over one atom a nm² of its foreign elements on the face, through all the doses (in unlimited growth, the precursor's) of the last cycle, or of most of the last ones where they swing. One usually is after some dose, so a real film may be impure. Growth doesn't count as self-limited where a longer dose of the precursor, or of a co-reactant with Al or Zn, was found to raise the deposit steeply, to several layers. All four functionals put every checked deposition from a halide, a carbonyl or RuO4 too far uphill, by about half of its enthalpy's mean size, so a lack of growth, or etching, may be false even where they agree. This model missed our pass mark against published processes (70% of each outcome right, and temperatures within 50 K, better than guessing their median and 75% in order). So did an earlier version, whose cases guided its changes. It ran at its own doses, on flat faces, and is fitted to no case, but wasn't built blind to any. Growth counted, self-limited or not, at any temperature that the paper tried, unless one foreign solid stayed favoured. The figures are rev-vdW-DF2's. Its new cases are too few for a pass. Of 6 processes that grew the metal, it grew it in 3, but all of those are just old cases with one more dose. In 6 that grew an oxide or a nitride, it grew no metal, but nothing else either. For 7 precursors, its temperatures of decomposition were a mean 219 K from the published ones (42% of the absolute temperature; +162 K with its sign), or 120 K (23%; +40 K) if their carbon can become graphite, against 85 K for guessing their median. Many of the published ones are only upper bounds, and one is disputed. On the old cases, which are no test of the changes, it grew the metal in 19 of the 24 that did (RPBE in 4, and rev-vdW-DF2 in 2 if every adsorbate crowds every other), and wrongly in 3 of the 11 that didn't. It was off by 78 K (16%; +58 K) in 18 lowest reported temperatures of growth, against 47 K for guessing, and by 267 K (50%; +255 K) in 8 of decomposition, or 126 K (24%; +37 K) with graphite, against 86 K. Temperatures outside 50 to 650 °C count as those ends, and without graphite 9 of the 15 precursors didn't decompose below 650 °C. Most of the processes that grew the metal burn the ligands of Ru, Rh or Ir, and none confirms the model's growth from a chloride, or of a silicide or an aluminide. The model also missed our pass mark on published processes for Co, Cu, Ni, Pt, W and four nitrides, with no silicide or aluminide among them. They were listed beforehand, but the model was then changed after runs on closely related cycles, and a few weren't calculated. In rev-vdW-DF2 it grew the metal in 13 of 15 that did (7 if every adsorbate crowds every other, and 4 in RPBE), though two of those were only a Cu precursor's own decomposition. The count stayed at 13 until more of nitrogen's steps were added, which made it 14, but that came after these results had been seen, so the gain is no test. It grew the metal in just 2 of 12 more that had been set aside as poorer tests. It grew a conducting nitride in 2 of 10 that did, and only from 450 °C. Of 28 that gave an oxide, another nitride or nothing, it wrongly grew the conductor in 11 (4 with that crowding), and nothing in 14. With O₂ or O₃ as the only co-reactant, all 12 processes of Co, Cu, Ni and W really gave oxides, but it gave the metal in 7. It was off by a mean 122 K (23% of the absolute temperature; +89 K with its sign) in 11 lowest reported temperatures of growth, most of all on the nitrides, against 79 K for guessing their median. In 11 temperatures of decomposition, many only bounds and none on Cu or Ni, it was off by 264 K (51%; +264 K), or 135 K (26%; +84 K) with graphite, against 66 K. Those figures count as 650 °C the 2 that didn't grow below that, and the 7 that didn't decompose (1 with graphite)."], "members": [{"member": "Rh(100)", "note": "None up to 923 K in RPBE. With shared crowding, 673 K. At 275 °C rev-vdW-DF2 favours solid C after Rh(EtCp)(cod), by 0.76 eV an atom; and RhO2 after O3, by 0.46 eV an atom. The model keeps such atoms on top, for another dose to remove, so a real film may be less pure, or that solid. The precursor's carbon has no sink in the model's main runs, so any that stays shuts the face, and limits the growth by assumption. A lack of deposition by the precursor alone, or a window's upper end, is therefore no sign that it's stable. In the other limit, if its carbon can also become graphite with no barrier, which may be too easy, the precursor alone first goes on depositing at 275 °C in rev-vdW-DF2. Only bare C atoms and chains become graphite, so any other fragments can jam the face, and delay that by over 100 K. RhO2 leaves as fast as its vapour pressure in the model allows at 350 to 450 °C in RPBE. That rate is an upper bound, and the pressure can be several powers of ten off, so any etching, onset or end of growth there is unsure. Up to 400 °C the film is etched as RhO2 in only some functionals (375 to 400 °C in RPBE), so that may be their error. At 375 °C that gas's vapour pressure is about 1e-17 Pa in rev-vdW-DF2, 1e-23 Pa in r²SCAN+rVV10, 1e-18 Pa in optB88-vdW and 1e-5 Pa in RPBE. Near or below the simulated amounts of O*, DFT's layers rebuild the face or react, so their saturation is unsure, and a real face may go on reacting.", "rev-vdW-DF2": 423.0, "r²SCAN+rVV10": 448.0, "optB88-vdW": 448.0}, {"member": "Rh(111)", "note": "None up to 923 K in RPBE. With shared crowding, 848 K. At 300 °C rev-vdW-DF2 favours solid C after Rh(EtCp)(cod), by 0.74 eV an atom; and RhO2 after O3, by 1.18 eV an atom. The model keeps such atoms on top, for another dose to remove, so a real film may be less pure, or that solid. The precursor's carbon has no sink in the model's main runs, so any that stays shuts the face, and limits the growth by assumption. A lack of deposition by the precursor alone, or a window's upper end, is therefore no sign that it's stable. In the other limit, if its carbon can also become graphite with no barrier, which may be too easy, the precursor alone first goes on depositing at 325 °C in rev-vdW-DF2. Only bare C atoms and chains become graphite, so any other fragments can jam the face, and delay that by over 100 K. RhO2 leaves as fast as its vapour pressure in the model allows at 350 °C in RPBE. That rate is an upper bound, and the pressure can be several powers of ten off, so any etching, onset or end of growth there is unsure.", "rev-vdW-DF2": 473.0, "r²SCAN+rVV10": 523.0, "optB88-vdW": 498.0}, {"member": "Rh(211)", "note": "None up to 923 K in RPBE. With shared crowding, 798 K. At 300 °C rev-vdW-DF2 favours solid C after Rh(EtCp)(cod), by 0.72 eV an atom; and RhO2 after O3, by 0.99 eV an atom. The model keeps such atoms on top, for another dose to remove, so a real film may be less pure, or that solid. Its outcome depends on steps whose tops weren't found. In the model all sites are alike, and each fragment and top has the best place that was found, so on this face every site can act as the step's edge, and the terraces have no paths of their own. As the precursor lands, a ligand already lets go of much of its hold on the metal, so its binding includes that, and its first barriers aren't those of the whole molecule. Whether a search finds such a form is partly chance, and can make similar precursors' binding differ by over 2 eV. The precursor's carbon has no sink in the model's main runs, so any that stays shuts the face, and limits the growth by assumption. A lack of deposition by the precursor alone, or a window's upper end, is therefore no sign that it's stable. In the other limit, if its carbon can also become graphite with no barrier, which may be too easy, the precursor alone first goes on depositing at 275 °C in rev-vdW-DF2. Only bare C atoms and chains become graphite, so any other fragments can jam the face, and delay that by over 100 K. RhO2 leaves as fast as its vapour pressure in the model allows at 375 to 650 °C in RPBE. That rate is an upper bound, and the pressure can be several powers of ten off, so any etching, onset or end of growth there is unsure. At 200 °C in optB88-vdW the cycles don't settle, but swing, and their mean is given. Such swings need the model's uniform layer, and may not be real. Up to 400 °C the film is etched as RhO2 in only some functionals (375 to 400 °C in RPBE), so that may be their error. At 375 °C that gas's vapour pressure is about 1e-17 Pa in rev-vdW-DF2, 1e-23 Pa in r²SCAN+rVV10, 1e-18 Pa in optB88-vdW and 1e-5 Pa in RPBE. In rev-vdW-DF2 at 50 to 125, 200 to 250 and 325 to 650 °C the cycles leave over 1.5 units of adsorbed oxide on each nm². It's crowded by its footprint, a rough rule on which the growth can depend strongly. Near or below the simulated amounts of O*, DFT's layers rebuild the face or react, so their saturation is unsure, and a real face may go on reacting.", "rev-vdW-DF2": 473.0, "r²SCAN+rVV10": 473.0, "optB88-vdW": 473.0}], "agreement": {"margin": 25.0, "all methods": {"on_each_member's_sign": {"agree": 3, "disagree": 0}, "on_each_pair's_order": {"agree": 1, "disagree": 0, "too_close_to_tell": 2}}, "r²SCAN+rVV10 against rev-vdW-DF2": {"on_each_member's_sign": {"agree": 3, "disagree": 0}, "on_each_pair's_order": {"agree": 1, "disagree": 0, "too_close_to_tell": 2}, "mean_difference": 25.0, "mean_absolute_difference_as_percent_of_the_mean_size": 5.5, "mean_absolute_difference_in_changes_between_members_as_percent_of_their_mean_size": 100.0}, "optB88-vdW against rev-vdW-DF2": {"on_each_member's_sign": {"agree": 3, "disagree": 0}, "on_each_pair's_order": {"agree": 1, "disagree": 0, "too_close_to_tell": 2}, "mean_difference": 16.7, "mean_absolute_difference_as_percent_of_the_mean_size": 3.7, "mean_absolute_difference_in_changes_between_members_as_percent_of_their_mean_size": 50.0}}}, {"quantity": "the lowest temperature at which one dose of the precursor by itself leaves a C atom a nm² in broken ligands, in K", "methods_and_checks": ["Our own mean-field simulations of thermal ALD on one face of the film, every 25 °C from 50 to 650 °C, with rate constants from plane-wave DFT: rev-vdW-DF2's structures and vibrations, and each functional's single points. Doses are 10 Pa of the precursor for 2 s and 100 Pa of each co-reactant for 10 s. optB88-vdW is close kin to rev-vdW-DF2, and RPBE has no dispersion, which can give a molecule a false barrier to landing. The model has only the film's own surface and buries free carbon only where a quantity says so, so it can miss the decomposition that ends a real window. It assumes that by-products never return, so that an uphill cycle can run, that a dose of Si or B limits itself, and that just one layer of a compound film can react in a cycle, and mixes freely. It also assumes that H and a co-reactant's own species don't crowd the precursor's, though in DFT's layers they do. Many windows rest on that, so a note gives rev-vdW-DF2's value with shared crowding where it differs. Each cycle has its own list of steps, whose choice can change a carbon-bearing precursor's growth hundreds of times, and decide whether there is any. A full layer can jam, since a step's products need their whole size in it, which can give a false lack of growth. Growth can be very sensitive to those sizes: making one residue 7% smaller cut one cycle's a hundredfold, and giving fragments that differ only in H their own sizes, in place of one, moved some onsets by over 200 K, in several functionals alike. Growth counts as the film's where it's near its composition, the precursor doesn't go on depositing with its residues, and no one foreign solid stays favoured, with over one atom a nm² of its foreign elements on the face, through all the doses (in unlimited growth, the precursor's) of the last cycle, or of most of the last ones where they swing. One usually is after some dose, so a real film may be impure. Growth doesn't count as self-limited where a longer dose of the precursor, or of a co-reactant with Al or Zn, was found to raise the deposit steeply, to several layers. All four functionals put every checked deposition from a halide, a carbonyl or RuO4 too far uphill, by about half of its enthalpy's mean size, so a lack of growth, or etching, may be false even where they agree. This model missed our pass mark against published processes (70% of each outcome right, and temperatures within 50 K, better than guessing their median and 75% in order). So did an earlier version, whose cases guided its changes. It ran at its own doses, on flat faces, and is fitted to no case, but wasn't built blind to any. Growth counted, self-limited or not, at any temperature that the paper tried, unless one foreign solid stayed favoured. The figures are rev-vdW-DF2's. Its new cases are too few for a pass. Of 6 processes that grew the metal, it grew it in 3, but all of those are just old cases with one more dose. In 6 that grew an oxide or a nitride, it grew no metal, but nothing else either. For 7 precursors, its temperatures of decomposition were a mean 219 K from the published ones (42% of the absolute temperature; +162 K with its sign), or 120 K (23%; +40 K) if their carbon can become graphite, against 85 K for guessing their median. Many of the published ones are only upper bounds, and one is disputed. On the old cases, which are no test of the changes, it grew the metal in 19 of the 24 that did (RPBE in 4, and rev-vdW-DF2 in 2 if every adsorbate crowds every other), and wrongly in 3 of the 11 that didn't. It was off by 78 K (16%; +58 K) in 18 lowest reported temperatures of growth, against 47 K for guessing, and by 267 K (50%; +255 K) in 8 of decomposition, or 126 K (24%; +37 K) with graphite, against 86 K. Temperatures outside 50 to 650 °C count as those ends, and without graphite 9 of the 15 precursors didn't decompose below 650 °C. Most of the processes that grew the metal burn the ligands of Ru, Rh or Ir, and none confirms the model's growth from a chloride, or of a silicide or an aluminide. The model also missed our pass mark on published processes for Co, Cu, Ni, Pt, W and four nitrides, with no silicide or aluminide among them. They were listed beforehand, but the model was then changed after runs on closely related cycles, and a few weren't calculated. In rev-vdW-DF2 it grew the metal in 13 of 15 that did (7 if every adsorbate crowds every other, and 4 in RPBE), though two of those were only a Cu precursor's own decomposition. The count stayed at 13 until more of nitrogen's steps were added, which made it 14, but that came after these results had been seen, so the gain is no test. It grew the metal in just 2 of 12 more that had been set aside as poorer tests. It grew a conducting nitride in 2 of 10 that did, and only from 450 °C. Of 28 that gave an oxide, another nitride or nothing, it wrongly grew the conductor in 11 (4 with that crowding), and nothing in 14. With O₂ or O₃ as the only co-reactant, all 12 processes of Co, Cu, Ni and W really gave oxides, but it gave the metal in 7. It was off by a mean 122 K (23% of the absolute temperature; +89 K with its sign) in 11 lowest reported temperatures of growth, most of all on the nitrides, against 79 K for guessing their median. In 11 temperatures of decomposition, many only bounds and none on Cu or Ni, it was off by 264 K (51%; +264 K), or 135 K (26%; +84 K) with graphite, against 66 K. Those figures count as 650 °C the 2 that didn't grow below that, and the 7 that didn't decompose (1 with graphite)."], "members": [{"member": "Rh(100)", "note": "Perhaps lower in rev-vdW-DF2, r²SCAN+rVV10 and optB88-vdW. The precursor's carbon has no sink in the model's main runs, so any that stays shuts the face, and limits the growth by assumption. A lack of deposition by the precursor alone, or a window's upper end, is therefore no sign that it's stable. In the other limit, if its carbon can also become graphite with no barrier, which may be too easy, the precursor alone first goes on depositing at 275 °C in rev-vdW-DF2. Only bare C atoms and chains become graphite, so any other fragments can jam the face, and delay that by over 100 K.", "rev-vdW-DF2": 323.0, "r²SCAN+rVV10": 323.0, "optB88-vdW": 323.0, "RPBE": 873.0}, {"member": "Rh(111)", "note": "None up to 923 K in RPBE. Perhaps lower in rev-vdW-DF2, r²SCAN+rVV10 and optB88-vdW. The precursor's carbon has no sink in the model's main runs, so any that stays shuts the face, and limits the growth by assumption. A lack of deposition by the precursor alone, or a window's upper end, is therefore no sign that it's stable. In the other limit, if its carbon can also become graphite with no barrier, which may be too easy, the precursor alone first goes on depositing at 325 °C in rev-vdW-DF2. Only bare C atoms and chains become graphite, so any other fragments can jam the face, and delay that by over 100 K.", "rev-vdW-DF2": 323.0, "r²SCAN+rVV10": 323.0, "optB88-vdW": 323.0}, {"member": "Rh(211)", "note": "None up to 923 K in RPBE. Perhaps lower in rev-vdW-DF2, r²SCAN+rVV10 and optB88-vdW. Its outcome depends on steps whose tops weren't found. In the model all sites are alike, and each fragment and top has the best place that was found, so on this face every site can act as the step's edge, and the terraces have no paths of their own. As the precursor lands, a ligand already lets go of much of its hold on the metal, so its binding includes that, and its first barriers aren't those of the whole molecule. Whether a search finds such a form is partly chance, and can make similar precursors' binding differ by over 2 eV. The precursor's carbon has no sink in the model's main runs, so any that stays shuts the face, and limits the growth by assumption. A lack of deposition by the precursor alone, or a window's upper end, is therefore no sign that it's stable. In the other limit, if its carbon can also become graphite with no barrier, which may be too easy, the precursor alone first goes on depositing at 275 °C in rev-vdW-DF2. Only bare C atoms and chains become graphite, so any other fragments can jam the face, and delay that by over 100 K.", "rev-vdW-DF2": 323.0, "r²SCAN+rVV10": 323.0, "optB88-vdW": 323.0}], "agreement": {"margin": 25.0, "all methods but RPBE": {"on_each_member's_sign": {"agree": 3, "disagree": 0}, "on_each_pair's_order": {"agree": 0, "disagree": 0, "too_close_to_tell": 3}}, "all methods": {"on_each_member's_sign": {"agree": 3, "disagree": 0}, "on_each_pair's_order": {"agree": 0, "disagree": 0, "too_close_to_tell": 3}}, "r²SCAN+rVV10 against rev-vdW-DF2": {"on_each_member's_sign": {"agree": 3, "disagree": 0}, "on_each_pair's_order": {"agree": 0, "disagree": 0, "too_close_to_tell": 3}, "mean_difference": 0.0, "mean_absolute_difference_as_percent_of_the_mean_size": 0.0, "mean_absolute_difference_in_changes_between_members_as_percent_of_their_mean_size": null}, "optB88-vdW against rev-vdW-DF2": {"on_each_member's_sign": {"agree": 3, "disagree": 0}, "on_each_pair's_order": {"agree": 0, "disagree": 0, "too_close_to_tell": 3}, "mean_difference": 0.0, "mean_absolute_difference_as_percent_of_the_mean_size": 0.0, "mean_absolute_difference_in_changes_between_members_as_percent_of_their_mean_size": null}}}, {"quantity": "the lowest temperature at which the precursor by itself goes on depositing if its carbon can also become graphite with no barrier, in K", "methods_and_checks": ["Our own mean-field simulations of thermal ALD on one face of the film, every 25 °C from 50 to 650 °C, with rate constants from plane-wave DFT: rev-vdW-DF2's structures and vibrations, and each functional's single points. Doses are 10 Pa of the precursor for 2 s and 100 Pa of each co-reactant for 10 s. optB88-vdW is close kin to rev-vdW-DF2, and RPBE has no dispersion, which can give a molecule a false barrier to landing. The model has only the film's own surface and buries free carbon only where a quantity says so, so it can miss the decomposition that ends a real window. It assumes that by-products never return, so that an uphill cycle can run, that a dose of Si or B limits itself, and that just one layer of a compound film can react in a cycle, and mixes freely. It also assumes that H and a co-reactant's own species don't crowd the precursor's, though in DFT's layers they do. Many windows rest on that, so a note gives rev-vdW-DF2's value with shared crowding where it differs. Each cycle has its own list of steps, whose choice can change a carbon-bearing precursor's growth hundreds of times, and decide whether there is any. A full layer can jam, since a step's products need their whole size in it, which can give a false lack of growth. Growth can be very sensitive to those sizes: making one residue 7% smaller cut one cycle's a hundredfold, and giving fragments that differ only in H their own sizes, in place of one, moved some onsets by over 200 K, in several functionals alike. Growth counts as the film's where it's near its composition, the precursor doesn't go on depositing with its residues, and no one foreign solid stays favoured, with over one atom a nm² of its foreign elements on the face, through all the doses (in unlimited growth, the precursor's) of the last cycle, or of most of the last ones where they swing. One usually is after some dose, so a real film may be impure. Growth doesn't count as self-limited where a longer dose of the precursor, or of a co-reactant with Al or Zn, was found to raise the deposit steeply, to several layers. All four functionals put every checked deposition from a halide, a carbonyl or RuO4 too far uphill, by about half of its enthalpy's mean size, so a lack of growth, or etching, may be false even where they agree. This model missed our pass mark against published processes (70% of each outcome right, and temperatures within 50 K, better than guessing their median and 75% in order). So did an earlier version, whose cases guided its changes. It ran at its own doses, on flat faces, and is fitted to no case, but wasn't built blind to any. Growth counted, self-limited or not, at any temperature that the paper tried, unless one foreign solid stayed favoured. The figures are rev-vdW-DF2's. Its new cases are too few for a pass. Of 6 processes that grew the metal, it grew it in 3, but all of those are just old cases with one more dose. In 6 that grew an oxide or a nitride, it grew no metal, but nothing else either. For 7 precursors, its temperatures of decomposition were a mean 219 K from the published ones (42% of the absolute temperature; +162 K with its sign), or 120 K (23%; +40 K) if their carbon can become graphite, against 85 K for guessing their median. Many of the published ones are only upper bounds, and one is disputed. On the old cases, which are no test of the changes, it grew the metal in 19 of the 24 that did (RPBE in 4, and rev-vdW-DF2 in 2 if every adsorbate crowds every other), and wrongly in 3 of the 11 that didn't. It was off by 78 K (16%; +58 K) in 18 lowest reported temperatures of growth, against 47 K for guessing, and by 267 K (50%; +255 K) in 8 of decomposition, or 126 K (24%; +37 K) with graphite, against 86 K. Temperatures outside 50 to 650 °C count as those ends, and without graphite 9 of the 15 precursors didn't decompose below 650 °C. Most of the processes that grew the metal burn the ligands of Ru, Rh or Ir, and none confirms the model's growth from a chloride, or of a silicide or an aluminide. The model also missed our pass mark on published processes for Co, Cu, Ni, Pt, W and four nitrides, with no silicide or aluminide among them. They were listed beforehand, but the model was then changed after runs on closely related cycles, and a few weren't calculated. In rev-vdW-DF2 it grew the metal in 13 of 15 that did (7 if every adsorbate crowds every other, and 4 in RPBE), though two of those were only a Cu precursor's own decomposition. The count stayed at 13 until more of nitrogen's steps were added, which made it 14, but that came after these results had been seen, so the gain is no test. It grew the metal in just 2 of 12 more that had been set aside as poorer tests. It grew a conducting nitride in 2 of 10 that did, and only from 450 °C. Of 28 that gave an oxide, another nitride or nothing, it wrongly grew the conductor in 11 (4 with that crowding), and nothing in 14. With O₂ or O₃ as the only co-reactant, all 12 processes of Co, Cu, Ni and W really gave oxides, but it gave the metal in 7. It was off by a mean 122 K (23% of the absolute temperature; +89 K with its sign) in 11 lowest reported temperatures of growth, most of all on the nitrides, against 79 K for guessing their median. In 11 temperatures of decomposition, many only bounds and none on Cu or Ni, it was off by 264 K (51%; +264 K), or 135 K (26%; +84 K) with graphite, against 66 K. Those figures count as 650 °C the 2 that didn't grow below that, and the 7 that didn't decompose (1 with graphite)."], "members": [{"member": "Rh(100)", "note": "No temperature can be given in RPBE. With shared crowding, 573 K. The precursor's carbon has no sink in the model's main runs, so any that stays shuts the face, and limits the growth by assumption. A lack of deposition by the precursor alone, or a window's upper end, is therefore no sign that it's stable. In the other limit, if its carbon can also become graphite with no barrier, which may be too easy, the precursor alone first goes on depositing at 275 °C in rev-vdW-DF2. Only bare C atoms and chains become graphite, so any other fragments can jam the face, and delay that by over 100 K.", "rev-vdW-DF2": 548.0, "r²SCAN+rVV10": 598.0, "optB88-vdW": 548.0}, {"member": "Rh(111)", "note": "No temperature can be given in RPBE. The precursor's carbon has no sink in the model's main runs, so any that stays shuts the face, and limits the growth by assumption. A lack of deposition by the precursor alone, or a window's upper end, is therefore no sign that it's stable. In the other limit, if its carbon can also become graphite with no barrier, which may be too easy, the precursor alone first goes on depositing at 325 °C in rev-vdW-DF2. Only bare C atoms and chains become graphite, so any other fragments can jam the face, and delay that by over 100 K.", "rev-vdW-DF2": 598.0, "r²SCAN+rVV10": 623.0, "optB88-vdW": 623.0}, {"member": "Rh(211)", "note": "No temperature can be given in RPBE. Its outcome depends on steps whose tops weren't found. In the model all sites are alike, and each fragment and top has the best place that was found, so on this face every site can act as the step's edge, and the terraces have no paths of their own. As the precursor lands, a ligand already lets go of much of its hold on the metal, so its binding includes that, and its first barriers aren't those of the whole molecule. Whether a search finds such a form is partly chance, and can make similar precursors' binding differ by over 2 eV. The precursor's carbon has no sink in the model's main runs, so any that stays shuts the face, and limits the growth by assumption. A lack of deposition by the precursor alone, or a window's upper end, is therefore no sign that it's stable. In the other limit, if its carbon can also become graphite with no barrier, which may be too easy, the precursor alone first goes on depositing at 275 °C in rev-vdW-DF2. Only bare C atoms and chains become graphite, so any other fragments can jam the face, and delay that by over 100 K.", "rev-vdW-DF2": 548.0, "r²SCAN+rVV10": 573.0, "optB88-vdW": 548.0}], "agreement": {"margin": 25.0, "all methods": {"on_each_member's_sign": {"agree": 3, "disagree": 0}, "on_each_pair's_order": {"agree": 1, "disagree": 0, "too_close_to_tell": 2}}, "r²SCAN+rVV10 against rev-vdW-DF2": {"on_each_member's_sign": {"agree": 3, "disagree": 0}, "on_each_pair's_order": {"agree": 1, "disagree": 0, "too_close_to_tell": 2}, "mean_difference": 33.3, "mean_absolute_difference_as_percent_of_the_mean_size": 5.9, "mean_absolute_difference_in_changes_between_members_as_percent_of_their_mean_size": 50.0}, "optB88-vdW against rev-vdW-DF2": {"on_each_member's_sign": {"agree": 3, "disagree": 0}, "on_each_pair's_order": {"agree": 2, "disagree": 0, "too_close_to_tell": 1}, "mean_difference": 8.33, "mean_absolute_difference_as_percent_of_the_mean_size": 1.5, "mean_absolute_difference_in_changes_between_members_as_percent_of_their_mean_size": 50.0}}}, {"quantity": "the width of the film's window of self-limited growth up to 400 °C, in K (25 for each temperature in it)", "methods_and_checks": ["Our own mean-field simulations of thermal ALD on one face of the film, every 25 °C from 50 to 650 °C, with rate constants from plane-wave DFT: rev-vdW-DF2's structures and vibrations, and each functional's single points. Doses are 10 Pa of the precursor for 2 s and 100 Pa of each co-reactant for 10 s. optB88-vdW is close kin to rev-vdW-DF2, and RPBE has no dispersion, which can give a molecule a false barrier to landing. The model has only the film's own surface and buries free carbon only where a quantity says so, so it can miss the decomposition that ends a real window. It assumes that by-products never return, so that an uphill cycle can run, that a dose of Si or B limits itself, and that just one layer of a compound film can react in a cycle, and mixes freely. It also assumes that H and a co-reactant's own species don't crowd the precursor's, though in DFT's layers they do. Many windows rest on that, so a note gives rev-vdW-DF2's value with shared crowding where it differs. Each cycle has its own list of steps, whose choice can change a carbon-bearing precursor's growth hundreds of times, and decide whether there is any. A full layer can jam, since a step's products need their whole size in it, which can give a false lack of growth. Growth can be very sensitive to those sizes: making one residue 7% smaller cut one cycle's a hundredfold, and giving fragments that differ only in H their own sizes, in place of one, moved some onsets by over 200 K, in several functionals alike. Growth counts as the film's where it's near its composition, the precursor doesn't go on depositing with its residues, and no one foreign solid stays favoured, with over one atom a nm² of its foreign elements on the face, through all the doses (in unlimited growth, the precursor's) of the last cycle, or of most of the last ones where they swing. One usually is after some dose, so a real film may be impure. Growth doesn't count as self-limited where a longer dose of the precursor, or of a co-reactant with Al or Zn, was found to raise the deposit steeply, to several layers. All four functionals put every checked deposition from a halide, a carbonyl or RuO4 too far uphill, by about half of its enthalpy's mean size, so a lack of growth, or etching, may be false even where they agree. This model missed our pass mark against published processes (70% of each outcome right, and temperatures within 50 K, better than guessing their median and 75% in order). So did an earlier version, whose cases guided its changes. It ran at its own doses, on flat faces, and is fitted to no case, but wasn't built blind to any. Growth counted, self-limited or not, at any temperature that the paper tried, unless one foreign solid stayed favoured. The figures are rev-vdW-DF2's. Its new cases are too few for a pass. Of 6 processes that grew the metal, it grew it in 3, but all of those are just old cases with one more dose. In 6 that grew an oxide or a nitride, it grew no metal, but nothing else either. For 7 precursors, its temperatures of decomposition were a mean 219 K from the published ones (42% of the absolute temperature; +162 K with its sign), or 120 K (23%; +40 K) if their carbon can become graphite, against 85 K for guessing their median. Many of the published ones are only upper bounds, and one is disputed. On the old cases, which are no test of the changes, it grew the metal in 19 of the 24 that did (RPBE in 4, and rev-vdW-DF2 in 2 if every adsorbate crowds every other), and wrongly in 3 of the 11 that didn't. It was off by 78 K (16%; +58 K) in 18 lowest reported temperatures of growth, against 47 K for guessing, and by 267 K (50%; +255 K) in 8 of decomposition, or 126 K (24%; +37 K) with graphite, against 86 K. Temperatures outside 50 to 650 °C count as those ends, and without graphite 9 of the 15 precursors didn't decompose below 650 °C. Most of the processes that grew the metal burn the ligands of Ru, Rh or Ir, and none confirms the model's growth from a chloride, or of a silicide or an aluminide. The model also missed our pass mark on published processes for Co, Cu, Ni, Pt, W and four nitrides, with no silicide or aluminide among them. They were listed beforehand, but the model was then changed after runs on closely related cycles, and a few weren't calculated. In rev-vdW-DF2 it grew the metal in 13 of 15 that did (7 if every adsorbate crowds every other, and 4 in RPBE), though two of those were only a Cu precursor's own decomposition. The count stayed at 13 until more of nitrogen's steps were added, which made it 14, but that came after these results had been seen, so the gain is no test. It grew the metal in just 2 of 12 more that had been set aside as poorer tests. It grew a conducting nitride in 2 of 10 that did, and only from 450 °C. Of 28 that gave an oxide, another nitride or nothing, it wrongly grew the conductor in 11 (4 with that crowding), and nothing in 14. With O₂ or O₃ as the only co-reactant, all 12 processes of Co, Cu, Ni and W really gave oxides, but it gave the metal in 7. It was off by a mean 122 K (23% of the absolute temperature; +89 K with its sign) in 11 lowest reported temperatures of growth, most of all on the nitrides, against 79 K for guessing their median. In 11 temperatures of decomposition, many only bounds and none on Cu or Ni, it was off by 264 K (51%; +264 K), or 135 K (26%; +84 K) with graphite, against 66 K. Those figures count as 650 °C the 2 that didn't grow below that, and the 7 that didn't decompose (1 with graphite)."], "members": [{"member": "Rh(100)", "note": "With shared crowding, 25 K. The precursor's own deposition leaves 125 K of rev-vdW-DF2's window if its carbon can also become graphite with no barrier. At 275 °C rev-vdW-DF2 favours solid C after Rh(EtCp)(cod), by 0.76 eV an atom; and RhO2 after O3, by 0.46 eV an atom. The model keeps such atoms on top, for another dose to remove, so a real film may be less pure, or that solid. The precursor's carbon has no sink in the model's main runs, so any that stays shuts the face, and limits the growth by assumption. A lack of deposition by the precursor alone, or a window's upper end, is therefore no sign that it's stable. In the other limit, if its carbon can also become graphite with no barrier, which may be too easy, the precursor alone first goes on depositing at 275 °C in rev-vdW-DF2. Only bare C atoms and chains become graphite, so any other fragments can jam the face, and delay that by over 100 K. RhO2 leaves as fast as its vapour pressure in the model allows at 350 to 450 °C in RPBE. That rate is an upper bound, and the pressure can be several powers of ten off, so any etching, onset or end of growth there is unsure. Up to 400 °C the film is etched as RhO2 in only some functionals (375 to 400 °C in RPBE), so that may be their error. At 375 °C that gas's vapour pressure is about 1e-17 Pa in rev-vdW-DF2, 1e-23 Pa in r²SCAN+rVV10, 1e-18 Pa in optB88-vdW and 1e-5 Pa in RPBE. Near or below the simulated amounts of O*, DFT's layers rebuild the face or react, so their saturation is unsure, and a real face may go on reacting.", "rev-vdW-DF2": 275.0, "r²SCAN+rVV10": 250.0, "optB88-vdW": 250.0, "RPBE": 0.0}, {"member": "Rh(111)", "note": "With shared crowding, 0 K. The precursor's own deposition leaves 125 K of rev-vdW-DF2's window if its carbon can also become graphite with no barrier. At 300 °C rev-vdW-DF2 favours solid C after Rh(EtCp)(cod), by 0.74 eV an atom; and RhO2 after O3, by 1.18 eV an atom. The model keeps such atoms on top, for another dose to remove, so a real film may be less pure, or that solid. The precursor's carbon has no sink in the model's main runs, so any that stays shuts the face, and limits the growth by assumption. A lack of deposition by the precursor alone, or a window's upper end, is therefore no sign that it's stable. In the other limit, if its carbon can also become graphite with no barrier, which may be too easy, the precursor alone first goes on depositing at 325 °C in rev-vdW-DF2. Only bare C atoms and chains become graphite, so any other fragments can jam the face, and delay that by over 100 K. RhO2 leaves as fast as its vapour pressure in the model allows at 350 °C in RPBE. That rate is an upper bound, and the pressure can be several powers of ten off, so any etching, onset or end of growth there is unsure.", "rev-vdW-DF2": 225.0, "r²SCAN+rVV10": 175.0, "optB88-vdW": 200.0, "RPBE": 0.0}, {"member": "Rh(211)", "note": "With shared crowding, 0 K. The precursor's own deposition leaves 75 K of rev-vdW-DF2's window if its carbon can also become graphite with no barrier. At 300 °C rev-vdW-DF2 favours solid C after Rh(EtCp)(cod), by 0.72 eV an atom; and RhO2 after O3, by 0.99 eV an atom. The model keeps such atoms on top, for another dose to remove, so a real film may be less pure, or that solid. Its outcome depends on steps whose tops weren't found. In the model all sites are alike, and each fragment and top has the best place that was found, so on this face every site can act as the step's edge, and the terraces have no paths of their own. As the precursor lands, a ligand already lets go of much of its hold on the metal, so its binding includes that, and its first barriers aren't those of the whole molecule. Whether a search finds such a form is partly chance, and can make similar precursors' binding differ by over 2 eV. The precursor's carbon has no sink in the model's main runs, so any that stays shuts the face, and limits the growth by assumption. A lack of deposition by the precursor alone, or a window's upper end, is therefore no sign that it's stable. In the other limit, if its carbon can also become graphite with no barrier, which may be too easy, the precursor alone first goes on depositing at 275 °C in rev-vdW-DF2. Only bare C atoms and chains become graphite, so any other fragments can jam the face, and delay that by over 100 K. RhO2 leaves as fast as its vapour pressure in the model allows at 375 to 650 °C in RPBE. That rate is an upper bound, and the pressure can be several powers of ten off, so any etching, onset or end of growth there is unsure. At 200 °C in optB88-vdW the cycles don't settle, but swing, and their mean is given. Such swings need the model's uniform layer, and may not be real. Up to 400 °C the film is etched as RhO2 in only some functionals (375 to 400 °C in RPBE), so that may be their error. At 375 °C that gas's vapour pressure is about 1e-17 Pa in rev-vdW-DF2, 1e-23 Pa in r²SCAN+rVV10, 1e-18 Pa in optB88-vdW and 1e-5 Pa in RPBE. In rev-vdW-DF2 at 50 to 125, 200 to 250 and 325 to 650 °C the cycles leave over 1.5 units of adsorbed oxide on each nm². It's crowded by its footprint, a rough rule on which the growth can depend strongly. Near or below the simulated amounts of O*, DFT's layers rebuild the face or react, so their saturation is unsure, and a real face may go on reacting.", "rev-vdW-DF2": 225.0, "r²SCAN+rVV10": 225.0, "optB88-vdW": 225.0, "RPBE": 0.0}], "agreement": {"margin": 25.0, "all methods but RPBE": {"on_each_member's_sign": {"agree": 3, "disagree": 0}, "on_each_pair's_order": {"agree": 1, "disagree": 0, "too_close_to_tell": 2}}, "all methods": {"on_each_member's_sign": {"agree": 0, "disagree": 0, "too_close_to_tell": 3}, "on_each_pair's_order": {"agree": 0, "disagree": 0, "too_close_to_tell": 3}}, "r²SCAN+rVV10 against rev-vdW-DF2": {"on_each_member's_sign": {"agree": 3, "disagree": 0}, "on_each_pair's_order": {"agree": 1, "disagree": 0, "too_close_to_tell": 2}, "mean_difference": -25.0, "mean_absolute_difference_as_percent_of_the_mean_size": 10.3, "mean_absolute_difference_in_changes_between_members_as_percent_of_their_mean_size": 100.0}, "optB88-vdW against rev-vdW-DF2": {"on_each_member's_sign": {"agree": 3, "disagree": 0}, "on_each_pair's_order": {"agree": 1, "disagree": 0, "too_close_to_tell": 2}, "mean_difference": -16.7, "mean_absolute_difference_as_percent_of_the_mean_size": 6.9, "mean_absolute_difference_in_changes_between_members_as_percent_of_their_mean_size": 50.0}, "RPBE against rev-vdW-DF2": {"on_each_member's_sign": {"agree": 0, "disagree": 0, "too_close_to_tell": 3}, "on_each_pair's_order": {"agree": 0, "disagree": 0, "too_close_to_tell": 3}, "mean_difference": -242.0, "mean_absolute_difference_as_percent_of_the_mean_size": 100.0, "mean_absolute_difference_in_changes_between_members_as_percent_of_their_mean_size": 100.0}}}]}